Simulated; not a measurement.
{"formula": "Zr4GaGe3", "space_group": "Pm", "property": "Bader charges", "method": {"name": "r²SCAN, with Bader's analysis of the density", "program": "our DFT code", "known_error": "In our tests on over 100 crystals, our DFT code's and VASP's mean charges of an element differed by 0.01 e in the median, and by about 0.3 e at most, in perchlorates, where our DFT code's match a calculation with all the electrons."}, "notes": ["Sites are numbered by element in the order of the structure's list, and are given only where an element's atoms differ by 0.05 e or more.", "A Bader charge is not an oxidation state: in a salt it's usually smaller, and in an alloy it also counts how the atoms share the space.", "Our own script averages the atoms' charges, and gives any maximum of the density on a bond between two like atoms of a non-metal or metalloid to those atoms.", "Electrons between the atoms, as in an electride, count as an atom's unless the density has a maximum there."], "structure": {"cell": {"a": 5.429, "b": 3.874, "c": 7.18, "beta": 89.87}, "sites": [["Zr", "1a", 0, 0, 0], ["Zr", "1a", 0.2391, 0, 0.4986], ["Zr", "1b", 0.4841, 0.5, 0.8576], ["Zr", "1b", 0.7311, 0.5, 0.354], ["Ga", "1a", 0.7153, 0, 0.6351], ["Ge", "1a", 0.5225, 0, 0.1286], ["Ge", "1b", 0.0028, 0.5, 0.7192], ["Ge", "1b", 0.2091, 0.5, 0.2259]], "relaxed_in": "r²SCAN", "starting_structure": "a guess, made by putting other elements into another crystal's structure, and relaxing or resizing it with learned potentials"}, "values": {"mean_charges_e": {"Zr": 1.34, "Ga": -1.1, "Ge": -1.42}, "charges_of_unlike_sites_e": {"Ge1": -1.38, "Ge2": -1.5, "Ge3": -1.39}, "mean_basin_volumes_Å3": {"Zr": 15.8, "Ga": 20.5, "Ge": 22.4}}, "ground_state": {"method": "r²SCAN", "program": "our DFT code", "energy_above_hull_meV_per_atom": 0, "magnetic_order": "none"}, "run_times": {"this_property": ["Our DFT code, r²SCAN single point with Bader charges (8 atoms, 600 k-points): 23 s on 16 vCPUs (AMD EPYC)."]}}